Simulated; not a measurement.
{"property": "nucleation of a metal on a surface: a small cluster, flat against heaped", "metal": "Sn", "atoms": 4, "substrate": "graphene", "series": ["Sn clusters on graphene, by the number of atoms", "Clusters of 4 atoms on graphene, by the metal", "Clusters of 4 Sn atoms, by the substrate"], "slab": "It's one free-standing layer. Its cell has 50 atoms.", "method": "Plane-wave PAW DFT, with a dipole correction, a 4×4 k-mesh and 0.05 eV of Gaussian smearing, from which the energies are extrapolated to none. r²SCAN+rVV10 (cutoff 450 eV) chose the structures. PBEsol (420 eV) and rev-vdW-DF2 (420 eV) relaxed those again wherever they give a value, with no wider search. Each of these has its own lattice constant. In the DFT code each final energy had a search for lower electronic states with collinear spins, which doesn't try every magnetic order. There is no spin–orbit, zero-point or thermal term, and no vibrations were calculated. The free atom is in each method's lowest state, which needn't be the real atom's.", "search": "The learned potentials PET-MAD-S v1.6.0 and PET-OMat-S v1.0.0 (with D3) and a third one relaxed 466 random, grown and altered starts, and any that split or came within 4.3 Å of its periodic image was dropped. r²SCAN+rVV10 at 450 eV on a 2×2 k-mesh shifted off Γ began to relax 14 of their low structures, and went on with 6, of which 3 had the full settings. A potential also chose some of the relaxations' steps, but every structure here ends on DFT's own forces (at most 0.06 eV/Å, or 0.08 in the other relaxed methods).", "definitions": "A cluster is heaped if an atom sits on top of others, or stands over 1.2 Å above one and clearly further from the slab, so an upright one counts. Any other is called flat, and can be tilted, puckered or even three-dimensional. Either may be a saddle. One under which a bond of the slab has parted counts apart, as reacted. Reactions, alloying and defects weren't searched for. But for their difference, the energies are of the lower of flat and heaped, and a positive binding is a gain.", "known_errors": "This method missed our own marks against measurements. In r²SCAN+rVV10, dimers' binding on metals had a median error of 47% (0.09 eV; always guessing the measured median gives 34%), too strong in 6 of 14, with the right sign in 10 of 11 changes over 0.1 eV. Lone atoms' binding, nearly all on metals, had a median error of 26% (0.53 eV; always guessing the measured median gives 15%), too strong in 21 of 26, with the right sign in 48 of 62 changes over 0.1 eV. Whether the flat cluster of six is the lower gave the observed wetting in 50 of 59 pairs, and wrongly said 'wets' in 9 and 'does not wet' in 0, while guessing that metals alone are wetted gets 50. No nitride, silica or passivated face was among these. A search of twice the effort from another seed, on 25 random pairs of this sort, ended over 0.1 eV lower for 8 of 129 structures and as much higher for 1 (by at most 1.2 eV, or 11% of that one's binding against free atoms). It found 6 forms that the first hadn't, and missed 3. With a denser mesh (and a metal one layer thicker) or a wider sheet, the binding per atom of 12 clusters of four against free atoms moved by at most 0.09 eV (2%). Heaped less flat moved by at most 0.11 eV (10% of its mean size), but for one case whose new search missed the lowest heap, by 2.0 eV.", "doubts": ["Some of these results are doubtful; see the notes after them."], "energies_eV": {"heaped less flat, for the whole cluster (positive if flat is lower)": {"r²SCAN+rVV10": 0.34, "PBEsol": 0.12, "rev-vdW-DF2": 0.31}, "binding per atom, against lone adatoms": {"r²SCAN+rVV10": 2.0, "PBEsol": 2.11, "rev-vdW-DF2": 1.98}, "binding of the last atom, against a lone adatom": {"r²SCAN+rVV10": 3.24, "PBEsol": 3.5, "rev-vdW-DF2": 3.25}, "binding per atom, against free atoms": {"r²SCAN+rVV10": 2.46, "PBEsol": 2.56, "rev-vdW-DF2": 2.47}, "binding against two clusters, of 2 and 2 atoms": {"r²SCAN+rVV10": 3.93, "PBEsol": 4.26, "rev-vdW-DF2": 3.84}}, "agreement_on_the_sign": {"heaped less flat, for the whole cluster (positive if flat is lower)": "all 3 methods agree", "binding per atom, against lone adatoms": "all 3 methods agree"}, "changes_of_form": ["Of the heaped structures that r²SCAN+rVV10 followed, 4 became flat. So the one that is given may be barely stable, or a saddle."], "structures_in_r²SCAN+rVV10": {"surface_cell_ang": [[12.27, 0.0], [6.14, 10.63]], "flat": {"shape": "planar", "raised_atoms": 0, "distances_between_neighbours_ang": [2.82, 2.82, 2.83, 2.83, 2.97], "each_atom's_nearest_in_the_slab_ang": ["C 3.49", "C 3.59", "C 3.63", "C 3.53"], "heights_over_the_clean_slab's_highest_atom_but_H_ang": [3.45, 3.56, 3.57, 3.51], "largest_move_of_a_slab_atom_but_H_ang": 0.04, "bader_charge_e": 0.08, "atoms'_Hirshfeld_moments_muB": [0.0, 0.0, 0.0, 0.0], "moment_of_the_cell_muB": 0.0, "work_function_eV": 4.58, "binding_within_the_cluster_lifted_off_and_frozen_eV": 9.11, "binding_of_that_frozen_cluster_to_the_slab_eV": 0.72, "distance_to_its_periodic_image_ang": 8.3, "atoms_from_its_middle_ang": ["Sn -0.08 2.40 -0.07", "Sn -1.48 -0.05 0.04", "Sn 1.49 0.05 0.05", "Sn 0.08 -2.40 -0.01"], "nearest_slab_atoms_ang": ["C -0.14 2.01 -3.54", "C -0.14 -2.24 -3.54", "C -1.37 -0.12 -3.55", "C 1.08 -0.12 -3.56", "C 1.08 2.72 -3.53", "C -1.37 2.72 -3.53", "C 2.31 0.59 -3.54", "C -0.14 -3.66 -3.52", "C 1.08 -1.53 -3.55", "C -2.60 0.59 -3.53", "C -1.37 -1.53 -3.54", "C -0.14 0.59 -3.56"]}, "heaped": {"shape": "planar", "raised_atoms": 2, "distances_between_neighbours_ang": [2.82, 2.83, 2.83, 2.83, 2.97], "each_atom's_nearest_in_the_slab_ang": ["C 6.18", "C 3.77", "C 3.75", "C 6.28"], "heights_over_the_clean_slab's_highest_atom_but_H_ang": [6.13, 3.59, 3.66, 6.2], "largest_move_of_a_slab_atom_but_H_ang": 0.03, "bader_charge_e": 0.05, "atoms'_Hirshfeld_moments_muB": [0.0, 0.0, 0.0, 0.0], "moment_of_the_cell_muB": 0.0, "work_function_eV": 4.4, "binding_within_the_cluster_lifted_off_and_frozen_eV": 9.11, "binding_of_that_frozen_cluster_to_the_slab_eV": 0.37, "distance_to_its_periodic_image_ang": 8.7, "atoms_from_its_middle_ang": ["Sn -0.82 0.09 1.24", "Sn -2.00 -0.25 -1.31", "Sn 0.82 -0.09 -1.24", "Sn 2.00 0.25 1.31"], "nearest_slab_atoms_ang": ["C 1.26 0.47 -4.92", "C -1.19 -0.95 -4.92", "C -1.19 0.47 -4.92", "C 1.26 -0.95 -4.92", "C -2.42 -1.66 -4.91", "C -2.42 1.18 -4.91", "C 0.04 1.18 -4.92", "C -3.65 -0.95 -4.91", "C -3.65 0.47 -4.91", "C 0.04 -1.66 -4.92", "C 2.49 1.18 -4.91"]}}, "lone_adatom": {"binding_against_the_free_atom_eV": {"r²SCAN+rVV10": 0.46, "PBEsol": 0.45, "rev-vdW-DF2": 0.49}, "in_r²SCAN+rVV10": {"each_atom's_nearest_in_the_slab_ang": ["C 2.77, C 3.12, C 3.15, C 3.15"], "heights_over_the_clean_slab's_highest_atom_but_H_ang": [2.84], "largest_move_of_a_slab_atom_but_H_ang": 0.07, "bader_charge_e": 0.12, "atoms'_Hirshfeld_moments_muB": [1.6], "moment_of_the_cell_muB": 2.0, "work_function_eV": 4.05}}, "free_atom's_unpaired_electrons": {"r²SCAN+rVV10": 2.0, "PBEsol": 2.0, "rev-vdW-DF2": 2.0}, "clean_slab_in_r²SCAN+rVV10": {"work_function_eV": 4.27}, "other_runs": "Those of the lone adatom, the clean slab and the other references are in this pair's record of two atoms, and each smaller cluster's in its own.", "notes_on_the_results": {"doubts": ["The program questioned the state or energy of the free atom in PBEsol (fractionally_occupied_shell) and the free atom in rev-vdW-DF2 (fractionally_occupied_shell)."]}, "run_times": ["relaxations with a learned potential, and not DFT, 5 runs (54 atoms): 1 to 14 s each on one shared H100.", "search for a cluster's structures on the learned potential PET-MAD-S v1.6.0 (54 atoms): 386 s on 8 vCPUs (Intel Xeon).", "search for a cluster's structures on the learned potential PET-OMat-S v1.0.0 (54 atoms): 436 s on 8 vCPUs (AMD EPYC).", "r²SCAN+rVV10 points of a first look at a cluster, in the DFT code, 3 runs (54 atoms): 52 to 177 s each on 8 vCPUs (AMD EPYC, Intel Xeon).", "r²SCAN+rVV10 points of a first look at a cluster (first steps chosen on PET-MAD-S v1.6.0, corrected to them), in the DFT code, 3 runs (54 atoms): 71 to 168 s each on 8 vCPUs (AMD EPYC, AMD EPYC 9755, Intel Xeon).", "r²SCAN+rVV10 points of a first look at a cluster (first steps chosen on PET-OMat-S v1.0.0, corrected to them), in the DFT code, 8 runs (54 atoms): 63 to 164 s each on 8 vCPUs (AMD EPYC, AMD EPYC 9755, Intel Xeon).", "r²SCAN+rVV10 points that relax a cluster (first steps chosen on PET-OMat-S v1.0.0, corrected to them), in the DFT code, 5 runs (54 atoms): 41 to 196 s each on 8 vCPUs (AMD EPYC, Intel Xeon).", "r²SCAN+rVV10 points that relax a cluster, with the search for lower states (first steps chosen on PET-OMat-S v1.0.0, corrected to them), in the DFT code, 2 runs (54 atoms): 166 to 225 s each on 16 vCPUs (AMD EPYC 9R45, Intel Xeon).", "r²SCAN+rVV10 points that relax a cluster, with the search for lower states, in the DFT code (54 atoms): 173 s on 16 vCPUs (Intel Xeon).", "PBEsol points that relax a cluster, with the search for lower states (first steps chosen on PET-OMat-S v1.0.0, corrected to them), in the DFT code (54 atoms): 506 s on 16 vCPUs (Intel Xeon).", "rev-vdW-DF2 points that relax a cluster, with the search for lower states (first steps chosen on PET-OMat-S v1.0.0, corrected to them), in the DFT code (54 atoms): 109 s on 16 vCPUs (Intel Xeon).", "r²SCAN+rVV10 single points of a cluster lifted off its slab, with the search for lower states, in the DFT code, 2 runs (4 atoms): 60 to 83 s each on 8 vCPUs (AMD EPYC 9755).", "PBEsol points that relax a cluster, with the search for lower states, in the DFT code (54 atoms): 134 s on 16 vCPUs (Intel Xeon).", "rev-vdW-DF2 points that relax a cluster, with the search for lower states, in the DFT code (54 atoms): 155 s on 16 vCPUs (Intel Xeon)."]}